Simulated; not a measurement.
{"subject": "Segregation of O to the Σ3 (112)[1-10] symmetric tilt boundary of Al (fcc)", "series": ["Guests at the Σ3 (112)[1-10] symmetric tilt boundary of Al (fcc), in which the guest changes", "O at the grain boundaries of Al (fcc), in which the boundary changes", "O at the Σ3 (112)[1-10] symmetric tilt boundary of fcc metals, in which the host changes"], "method": "Plane-wave PAW r²SCAN, at a cutoff of 540 eV, with no spin–orbit coupling, zero-point energy or entropy. The periodic cell has 128 sites and one guest for every 0.78 nm² of the boundary, 8.9 Å from its images. Its size is fixed, and its second boundary, whose atoms are held, is 13.4 Å away. The learned potential PET-MAD proposed forms at the boundary from 66 starts. r²SCAN relaxed 7 of those forms, mostly the likeliest to be lowest. The perfect crystal, in a cell of 256 sites, was searched likewise. The starts had the guest both on sites and in holes, and an atom that it replaces goes to the perfect crystal. A guest beside a vacancy wasn't tried, and a large one may lie lower there. Relaxations ran to 0.015 eV/Å, looser than the program's default, on 4 k-points with a Gaussian smearing of 0.25 eV. Each energy is a single point on 26 k-points, at a smearing of 0.15 eV, with a search for lower electronic states, extrapolated to no smearing. In those the program solves a few k-points and interpolates to the rest, which isn't its default, and the search's trials take a coarser mesh. The other cells' meshes are about as dense. The other methods are such single points on r²SCAN's lowest structures, scaled to their own volume of Al: PBEsol (510 eV, lengths × 1.0048) and RPBE (510 eV, lengths × 1.0177). Neighbours are an element's atoms up to 1.25 times as far as its nearest. A segregation energy is a form's energy less that of the guest's lowest form in the perfect crystal, so a negative one means that the boundary binds it. Whether the guest would dissolve or precipitate isn't tested.", "known_errors": "In our tests on 14 cases in metals, twice the area moved the lowest segregation energy by 0.04 eV on average (6% of the mean size, and at most 0.20 eV), and the change in the work of separation by 0.05 eV on average (5% of the mean size, and at most 0.39 eV). Harder searches on other potentials found a form over 0.05 eV lower, in the bulk or at the boundary, in none of 40 random cases, and on the faces in 1 of 40.", "lab_check": "This sort missed its lab check, of segregation energies in metals. Differences between guests' enthalpies in one metal were off by 0.43 eV, or 139% of their measured size. The median of three of our higher-energy boundaries stood for a polycrystal. Ours is the lowest site's energy at 0 K, while a measurement is made hot, and averages over many sites.", "clean_boundary": {"method": "r²SCAN", "crystal": "fcc", "sigma": 3, "disorientation_deg": 60.0, "energy_J_m2": 0.508, "excess_volume_A": 0.34, "work_of_separation_J_m2": 1.65, "roomiest_hole_radius_A": 2.2, "roomiest_hole_radius_in_the_bulk_A": 2.0, "repeat_in_coincidence_cells": 1, "found_by": "A search of 2,424 trials on interatomic potentials, ranked by the learned PET-MAD, varied the grains' slide, the boundary's number of atoms and its repeat, at the crystal's composition. r²SCAN relaxed the lowest candidates, and this is the lowest of those that ended soundly, or the simplest that ties with it."}, "in_the_perfect_crystal": [{"form": "interstitial", "r²SCAN": {"nearest_site_of_the_clean_cell_A": 1.73, "guest_to_neighbours_A": {"Al": [1.87, 1.87, 1.87, 1.87]}, "guest_Voronoi_volume_A3": 10.2, "largest_move_of_the_host_A": 0.14, "guest_Bader_charge_e": -1.93}}, {"form": "off its site, with one Al site left empty 1.8 Å away", "r²SCAN": {"site_without_the_guest": {"neighbours": "12 Al at a mean 2.82 Å", "Voronoi_volume_A3": 15.9}, "guest_off_that_site_A": 1.75, "guest_to_neighbours_A": {"Al": [1.8, 1.8, 1.8]}, "guest_Voronoi_volume_A3": 13.9, "largest_move_of_the_host_A": 0.1, "guest_Bader_charge_e": -1.83, "above_the_lowest_eV": 0.57}}], "at_the_boundary": [{"form": "interstitial, 2.2 Å from the plane", "such_places_per_nm2": 5.12, "r²SCAN": {"nearest_site_of_the_clean_cell_A": 1.56, "guest_to_neighbours_A": {"Al": [1.84, 1.89, 1.9, 1.91]}, "guest_Voronoi_volume_A3": 10.9, "largest_move_of_the_host_A": 0.33, "guest_Bader_charge_e": -1.92, "segregation_energy_eV": -0.24}}, {"form": "interstitial, 1.9 Å from the plane", "such_places_per_nm2": 5.12, "r²SCAN": {"nearest_site_of_the_clean_cell_A": 1.49, "guest_to_neighbours_A": {"Al": [1.85, 1.88, 1.9, 1.9]}, "guest_Voronoi_volume_A3": 10.9, "largest_move_of_the_host_A": 0.48, "guest_Bader_charge_e": -1.92, "segregation_energy_eV": -0.21}}, {"form": "interstitial, on the plane", "such_places_per_nm2": 5.12, "r²SCAN": {"nearest_site_of_the_clean_cell_A": 1.68, "guest_to_neighbours_A": {"Al": [1.9, 1.9, 1.91, 2.01]}, "guest_Voronoi_volume_A3": 10.8, "largest_move_of_the_host_A": 0.3, "guest_Bader_charge_e": -1.91, "segregation_energy_eV": -0.15}}, {"form": "interstitial, 2.8 Å from the plane", "such_places_per_nm2": 5.12, "r²SCAN": {"nearest_site_of_the_clean_cell_A": 1.58, "guest_to_neighbours_A": {"Al": [1.9, 1.9, 1.91, 1.94]}, "guest_Voronoi_volume_A3": 10.8, "largest_move_of_the_host_A": 0.51, "guest_Bader_charge_e": -1.93, "segregation_energy_eV": -0.12}}, {"form": "interstitial, 1.1 Å from the plane", "such_places_per_nm2": 5.12, "r²SCAN": {"nearest_site_of_the_clean_cell_A": 1.65, "guest_to_neighbours_A": {"Al": [1.86, 1.86, 1.87, 1.95]}, "guest_Voronoi_volume_A3": 10.8, "largest_move_of_the_host_A": 0.22, "guest_Bader_charge_e": -1.93, "segregation_energy_eV": -0.06}}, {"form": "interstitial, 0.6 Å from the plane", "such_places_per_nm2": 5.12, "r²SCAN": {"nearest_site_of_the_clean_cell_A": 1.51, "guest_to_neighbours_A": {"Al": [1.9, 1.9, 1.9, 1.94]}, "guest_Voronoi_volume_A3": 11.2, "largest_move_of_the_host_A": 0.4, "guest_Bader_charge_e": -1.95, "segregation_energy_eV": 0.0}}], "lowest_form": {"segregation_energy_eV": {"r²SCAN": -0.24, "PBEsol": -0.12, "RPBE": -0.14}, "agreement": "The methods agree on the sign. In r²SCAN, PBEsol and RPBE the boundary binds the guest. They span 0.12 eV, or 50% of the largest."}, "cohesion": {"method": "The cell is parted at the weakest cut that was found for the clean boundary (others may be as weak) by 13 Å of vacuum, with a dipole correction, and relaxed. The change in the work of separation is the guest's energy on the faces less that in its lowest form at the boundary (Rice and Wang's measure), so a positive one strengthens it and a negative one embrittles it. This is ideal brittle parting, with no plasticity, and it matters only as far as the guest gathers there. r²SCAN relaxed 4 of the potential's forms on the faces.", "lab_check": "This sort passed its lab check, of the sign of a guest's effect on cohesion in metals. Most of those measurements are loose, and the size of the change is unchecked.", "with_the_guest_in_its_lowest_form_on_or_just_under_either_face": {"form": "added, 0.3 Å beyond the outermost plane of a face", "r²SCAN": {"guest_to_neighbours_A": {"Al": [1.82, 1.83, 1.85]}, "largest_move_of_the_host_A": 0.19, "guest_Bader_charge_e": -1.83, "change_in_work_function_eV": 0.0, "segregation_energy_eV": -0.84}, "change_in_work_of_separation_eV_per_guest": {"r²SCAN": -0.6, "PBEsol": -0.6, "RPBE": -0.68}, "at_this_coverage": {"r²SCAN": {"J_m2": -0.12, "percent_of_the_clean_work": -7.5}}, "agreement": "The methods agree on the sign. In r²SCAN, PBEsol and RPBE it lowers the work of separation of the boundary. They span 0.08 eV, or 12% of the largest."}, "with_the_guest_left_where_that_cut_finds_it": "That cut misses the guest, which stays 1.3 Å under a face."}, "structure": {"about": "The lowest form at the boundary, relaxed in r²SCAN, in Å, from the guest outwards. The boundary is normal to z.", "cell": [[5.649, 6.919, 0.0], [-5.649, 6.919, 0.0], [0.0, 0.0, 26.775]], "atoms": "O 0.00 0.00 0.00; Al 0.00 -1.83 0.22; Al 0.01 0.89 -1.67; Al -1.48 0.65 1.01; Al 1.49 0.64 1.01; Al -2.84 -1.67 0.12; Al 2.85 -1.67 0.13; Al -2.83 0.76 -1.55; Al 2.85 0.74 -1.53; Al -1.42 2.98 -0.52; Al 1.43 2.97 -0.52; Al -1.42 -1.67 2.65; Al 1.44 -1.67 2.65; Al 0.01 2.92 1.87; Al 0.01 0.64 3.44; Al -1.40 -0.78 -3.39; Al 1.42 -0.79 -3.38; Al 0.00 -3.10 -2.65; Al 1.42 -3.99 -0.51; Al -1.41 -3.99 -0.52; Al -4.24 0.61 0.99; Al 4.26 0.61 0.99; Al 0.01 -4.03 1.91; Al -2.83 2.94 1.89; Al 2.84 2.94 1.89; Al -2.82 0.64 3.47; Al 2.85 0.64 3.47; Al 0.02 1.51 -4.33; Al 0.01 3.78 -2.69; Al -2.81 -3.12 -2.68; Al 2.82 -3.12 -2.68; Al -4.24 -1.67 2.62; Al 4.26 -1.67 2.62; Al 0.01 5.27 0.09; Al -2.81 1.50 -4.27; Al 2.85 1.50 -4.27; Al 0.03 -1.64 5.11; Al -1.39 2.96 4.30; Al 1.43 2.96 4.30; Al -4.23 -0.81 -3.39; Al 4.25 -0.81 -3.39; Al 0.02 -0.82 -5.88; Al -1.39 -3.95 4.31; Al 1.43 -3.96 4.32; Al -2.80 -1.65 5.10; Al 2.86 -1.65 5.11; Al -1.39 0.66 5.89; Al 1.44 0.66 5.90; Al -1.39 -3.12 -5.10; Al 1.42 -3.12 -5.09; Al 0.01 -6.20 -1.50; Al -1.40 3.80 -5.11; Al 1.43 3.80 -5.11; Al -2.80 -0.82 -5.88; Al 2.84 -0.82 -5.88; Al 0.01 -5.42 -4.24; Al -1.40 1.49 -6.71; Al 1.44 1.49 -6.71; Al 0.02 -6.29 3.47; Al -4.21 0.66 5.90; Al 4.27 0.66 5.90; Al 0.03 5.27 5.11; Al 0.04 2.97 6.73; Al 0.04 -3.94 6.74; Al -1.37 -1.63 7.57; Al -2.78 2.98 6.73; Al 1.46 -1.63 7.57; Al 2.86 2.97 6.74; Al -4.22 1.48 -6.69; Al 4.26 1.48 -6.69; Al 0.02 -3.13 -7.53; Al 0.04 0.67 8.32; Al 0.02 3.79 -7.53; Al 0.02 6.10 -5.88; Al -1.38 -0.83 -8.34; Al 1.44 -0.83 -8.34; Al -2.80 -3.13 -7.53; Al 2.84 -3.14 -7.53; Al -2.78 0.67 8.32; Al -4.19 -1.63 7.57; Al 2.87 0.67 8.32; Al 4.28 -1.63 7.57; Al 0.03 1.47 -9.12; Al -4.21 -0.83 -8.34; Al 4.27 -0.83 -8.34; Al -2.80 1.47 -9.12; Al 2.86 1.47 -9.12; Al -1.36 2.98 9.16; Al 1.46 2.99 9.16; Al -1.36 -3.93 9.16; Al 1.46 -3.93 9.16; Al 0.05 -1.64 10.09; Al 0.04 -6.25 8.33; Al -1.38 -3.14 -9.97; Al 1.45 -3.13 -9.97; Al -2.78 -1.64 10.09; Al 2.87 -1.64 10.09; Al 0.03 -5.45 -9.12; Al -1.38 3.78 -9.97; Al 1.45 3.78 -9.97; Al -1.36 0.70 10.72; Al 1.46 0.70 10.72; Al 0.04 -0.85 -10.83; Al -2.79 -0.85 -10.82; Al 2.86 -0.85 -10.82; Al 0.05 5.28 10.09; Al -4.19 0.70 10.72; Al 4.28 0.70 10.72; Al -1.37 1.46 -11.52; Al 1.46 1.46 -11.52; Al -4.19 1.46 -11.52; Al 4.28 1.46 -11.52; Al -1.36 -3.30 11.88; Al 0.04 6.07 -10.82; Al 1.46 -3.30 11.88; Al -1.36 3.62 11.88; Al 1.46 3.62 11.88; Al 0.04 -3.15 -12.42; Al 0.04 3.77 -12.42; Al 0.05 1.43 12.91; Al -2.78 -3.15 -12.42; Al 2.87 -3.15 -12.42; Al -2.78 1.43 12.91; Al 2.87 1.43 12.91; Al -1.37 -0.90 -13.36; Al 1.45 -0.90 -13.36; Al 0.05 -5.49 12.91; Al -4.20 -0.90 -13.36; Al 4.28 -0.90 -13.36"}, "run_times": ["relaxations with the learned potential PET-MAD, which propose the guest's sites, 4 runs (128 to 256 atoms): 170 to 270 s each on 16 vCPUs (AMD EPYC, Intel Xeon).", "r²SCAN relaxation, 22 runs (128 to 257 atoms): 59 to 515 s each on 8 vCPUs (AMD EPYC, AMD EPYC 9755, Intel Xeon).", "r²SCAN single point, with a search for lower electronic states, in the DFT code, 3 runs (256 to 257 atoms): 139 to 242 s each on 32 vCPUs (AMD EPYC, Intel Xeon).", "PBEsol stresses of the perfect crystal, for its lattice, in the DFT code (1 atoms): 4 s on 16 vCPUs (AMD EPYC).", "PBEsol single point, with a search for lower electronic states, in the DFT code, 6 runs (128 to 257 atoms): 16 to 25 s each on one H100.", "PBEsol single point, with a search for lower electronic states, in the DFT code (256 atoms): 109 s on 32 vCPUs (AMD EPYC).", "RPBE stresses of the perfect crystal, for its lattice, in the DFT code (1 atoms): 4 s on 16 vCPUs (AMD EPYC).", "RPBE single point, with a search for lower electronic states, in the DFT code, 6 runs (128 to 257 atoms): 16 to 24 s each on one H100.", "RPBE single point, with a search for lower electronic states, in the DFT code (256 atoms): 104 s on 32 vCPUs (AMD EPYC).", "r²SCAN single point, with a search for lower electronic states, in the DFT code, 7 runs (128 to 129 atoms): 160 to 483 s each on 16 vCPUs (AMD EPYC, Intel Xeon).", "r²SCAN single point, with a search for lower electronic states, in the DFT code, 4 runs (128 to 129 atoms): 24 to 30 s each on one H100."]}